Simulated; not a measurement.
{"formula": "Ca2Ag2In", "space_group": "Immm", "property": "plasma frequency and Fermi velocity", "method": {"name": "r²SCAN", "program": "The DFT code and BoltzTraP2 26.3.1", "known_error": "In our tests on 28 metals, its plasma frequencies missed the measured ones by 13% in the median and were mostly too high, most of all in the magnets Fe and FeSn, at 1.7 and 2.6 times the measured."}, "notes": ["BoltzTraP2 interpolated the bands from 1976 irreducible k-points. The sums over the Fermi surface are at 300 K, without spin–orbit coupling. The plasma frequency is Drude's, unscreened. All electrons are taken to have one mean free path λ, which isn't calculated. Correlations that make electrons heavier are left out."], "structure": {"cell": {"a": 4.648, "b": 6.039, "c": 8.98}, "sites": [["Ca", "4i", 0, 0, 0.2983], ["Ag", "4g", 0, 0.2726, 0], ["In", "2b", 0, 0.5, 0.5]], "relaxed_in": "r²SCAN", "starting_structure": "a guess, made by putting other elements into a known structure and scaling its cell"}, "values": {"plasma_frequency_eV": 4.31, "rms_fermi_velocity_1e5_m_per_s": 6.63, "resistivity_times_mean_free_path_1e-16_ohm_m2": 19.2, "lowest_plasma_frequency_eV": 3.1, "highest_plasma_frequency_eV": 5.64, "resistivity_times_mean_free_path_along_best_axis_1e-16_ohm_m2": 12.7, "resistivity_times_mean_free_path_along_worst_axis_1e-16_ohm_m2": 28.0}, "ground_state": {"method": "r²SCAN", "program": "dft", "energy_above_hull_meV_per_atom": 0, "magnetic_order": "none"}, "notes_on_the_results": {"notes": ["The plasma frequency is 5.64 eV along a, 3.78 along b and 3.10 along c, with a root mean square of 4.31. On their own k-mesh, these sums have 0.41 states per eV and atom at the Fermi level.", "The resistivity times λ is 12.7 × 10⁻¹⁶ Ω m² along a, 23.7 along b and 28.0 along c, with a harmonic mean of 19.2."]}, "run_times": {"this_property": ["r²SCAN single point with band energies, 2 runs (5 atoms, 400 k-points): 24 s (bands at 102 k-points) and 34 s (bands at 283 k-points) on 4 vCPUs (Intel Xeon).", "r²SCAN single point with band energies, 5 runs (5 atoms, 400 k-points): from 6 s (bands at 320 k-points) to 30 s (bands at 1,976 k-points) on 16 vCPUs, summing to 64 s.", "BoltzTraP2, band interpolation and Boltzmann transport, 4 runs (5 atoms, 5 bands): from 7 s (102 irreducible k-points) to 21 s (1,976 irreducible k-points) on 4 vCPUs (AMD EPYC), summing to 43 s.", "Together these used 24 vCPU-minutes."]}}